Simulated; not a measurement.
{"series": "The size of Rh on a site of Hf in crystals with a gap, at the charge +1", "what_changes": "the host", "about": "These values are gathered from the members' own records, and the series may have further members that aren't given here. A pair of members is compared in the methods that have both. The methods disagree on it if two put it in opposite orders, each by more than any stated margin, and it's otherwise too close to tell if one is within that margin. Signs are counted likewise. A percentage is null where the mean size is within the margin. Agreement between methods doesn't show that they're right.", "quantities": [{"quantity": "the relaxation volume with the Fermi level tied to the conduction band's edge, in Å³", "methods_and_checks": ["Plane-wave PAW DFT, from supercells' stresses, with each method on its own lattice. Against measurements, and as a share of their mean size, HSE06 missed the volumes of 12 dopants in Si, Ge, GaAs and diamond by 20% on average, the pressure shifts of 16 levels in Si, Ge, GaAs and InP by 19%, and the traceless dipoles of 6 defects in Si and diamond by 26%, with every clear sign right. Most of those levels' shifts are largely the band's own. No other host was checked, and so no oxide or nitride."], "members": [{"member": "monoclinic HfO2", "HSE06": -1.6, "DD-r²SCAN": -0.7, "r²SCAN": -2.5}, {"member": "polar Hf0.5Zr0.5O2 with its cations ordered", "HSE06": 2.9, "DD-r²SCAN": 2.7, "r²SCAN": 2.7}], "agreement": {"margin": 0.7, "all methods": {"on_each_member's_sign": {"agree": 1, "disagree": 0, "too_close_to_tell": 1}, "on_each_pair's_order": {"agree": 1, "disagree": 0}}, "DD-r²SCAN against HSE06": {"on_each_member's_sign": {"agree": 1, "disagree": 0, "too_close_to_tell": 1}, "on_each_pair's_order": {"agree": 1, "disagree": 0}, "mean_difference": 0.35, "mean_absolute_difference_as_percent_of_the_mean_size": 24.4, "mean_absolute_difference_in_changes_between_members_as_percent_of_their_mean_size": 24.4}, "r²SCAN against HSE06": {"on_each_member's_sign": {"agree": 2, "disagree": 0}, "on_each_pair's_order": {"agree": 1, "disagree": 0}, "mean_difference": -0.55, "mean_absolute_difference_as_percent_of_the_mean_size": 24.4, "mean_absolute_difference_in_changes_between_members_as_percent_of_their_mean_size": 15.6}}}]}